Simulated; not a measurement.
{"series": "Adsorption of compounds of Mo on bare α-Al₂O₃(0001)", "what_changes": "the ligands", "about": "These values are gathered from the members' own records, and the series may have further members that aren't given here. A pair of members is compared in the methods that have both. The methods disagree on it if two put it in opposite orders, each by more than any stated margin, and it's otherwise too close to tell if one is within that margin. Signs are counted likewise. A percentage is null where the mean size is within the margin. Agreement between methods doesn't show that they're right.", "quantities": [{"quantity": "adsorption energy, in eV", "methods_and_checks": ["Plane-wave PAW DFT, with one adsorbate in a periodic slab's cell. A learned potential proposed the poses, r²SCAN+rVV10 relaxed the best, and the other functionals took its lowest structure, which they relaxed again on metals and left as it was elsewhere, so another form may be lower in them. Each value is for the lowest structure found in which the adsorbate stays whole, counted from the clean slab and the free adsorbate, and is negative for binding. A member that reacted in every start, or in effect in its lowest structure, is missing. Reactions weren't searched for and no barrier was calculated, so a member with no remark on a lower product may be only metastable too. Members can also differ in their cell, as each one's coverage shows, and unlike surfaces in their slab's thickness and in how fully they're ended."], "members": [{"member": "MoOCl4", "note": "0.7 per nm²; Mo bonded to the surface's O at 1.79 Å, with 1 Mo–Cl bond much stretched, with 2 Al–O bonds of the slab opened; its class is unchecked against measurements; its own record has a doubt", "r²SCAN+rVV10": -2.82, "rev-vdW-DF2": -2.64, "RPBE-D3": -2.88, "HSE06-D3": -2.86, "ωB97M-V": -2.7}, {"member": "MoCl5", "note": "0.7 per nm²; Mo bonded to the surface's O at 1.77 Å, with 1 Mo–Cl bond much stretched, with 2 Al–O bonds of the slab opened; the search also met a lower product of a reaction, at -3.15 eV in r²SCAN+rVV10; its class is unchecked against measurements; its own record has a doubt", "r²SCAN+rVV10": -3.12, "rev-vdW-DF2": -2.9, "RPBE-D3": -3.23, "HSE06-D3": -3.32, "ωB97M-V": -3.2}, {"member": "MoF6", "note": "0.7 per nm²; Mo bonded to the surface's O at 1.83 Å, with 1 Mo–F bond much stretched, with 1 Al–O bond of the slab opened; the search also met a lower product of a reaction, at -4.06 eV in r²SCAN+rVV10; its class is unchecked against measurements; its own record has a doubt", "r²SCAN+rVV10": -2.32, "rev-vdW-DF2": -2.02, "RPBE-D3": -1.96, "HSE06-D3": -2.11, "ωB97M-V": -2.19}], "agreement": {"margin": 0.05, "all methods": {"on_each_member's_sign": {"agree": 3, "disagree": 0}, "on_each_pair's_order": {"agree": 3, "disagree": 0}}, "rev-vdW-DF2 against r²SCAN+rVV10": {"on_each_member's_sign": {"agree": 3, "disagree": 0}, "on_each_pair's_order": {"agree": 3, "disagree": 0}, "mean_difference": 0.233, "mean_absolute_difference_as_percent_of_the_mean_size": 8.5, "mean_absolute_difference_in_changes_between_members_as_percent_of_their_mean_size": 15.0}, "RPBE-D3 against r²SCAN+rVV10": {"on_each_member's_sign": {"agree": 3, "disagree": 0}, "on_each_pair's_order": {"agree": 3, "disagree": 0}, "mean_difference": 0.0633, "mean_absolute_difference_as_percent_of_the_mean_size": 6.4, "mean_absolute_difference_in_changes_between_members_as_percent_of_their_mean_size": 58.7}, "HSE06-D3 against r²SCAN+rVV10": {"on_each_member's_sign": {"agree": 3, "disagree": 0}, "on_each_pair's_order": {"agree": 3, "disagree": 0}, "mean_difference": -0.01, "mean_absolute_difference_as_percent_of_the_mean_size": 5.4, "mean_absolute_difference_in_changes_between_members_as_percent_of_their_mean_size": 51.2}, "ωB97M-V against r²SCAN+rVV10": {"on_each_member's_sign": {"agree": 3, "disagree": 0}, "on_each_pair's_order": {"agree": 3, "disagree": 0}, "mean_difference": 0.0567, "mean_absolute_difference_as_percent_of_the_mean_size": 4.0, "mean_absolute_difference_in_changes_between_members_as_percent_of_their_mean_size": 26.2}}}]}